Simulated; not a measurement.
{"formula": "Sr5Si3H", "space_group": "I4/mcm", "property": "plasma frequency and Fermi velocity", "method": {"name": "r²SCAN", "program": "The DFT code and BoltzTraP2 26.3.1", "known_error": "In our tests on 28 metals, its plasma frequencies missed the measured ones by 13% in the median and were mostly too high, most of all in the magnets Fe and FeSn, at 1.7 and 2.6 times the measured."}, "notes": ["BoltzTraP2 interpolated the bands from 105 irreducible k-points. The sums over the Fermi surface are at 300 K, without spin–orbit coupling. The plasma frequency is Drude's, unscreened. All electrons are taken to have one mean free path λ, which isn't calculated. Correlations that make electrons heavier are left out.", "These are the figures of the magnetic order that is given, and can change much with that order."], "caution": "The crystal's structure or ground state is in some doubt; see the notes after the results.", "structure": {"cell": {"a": 8.092, "c": 15.639}, "sites": [["Sr", "4c", 0, 0, 0], ["Sr", "16l", 0.17, 0.67, 0.1497], ["Si", "4a", 0, 0, 0.25], ["Si", "8h", 0.3953, 0.8953, 0], ["H", "4b", 0, 0.5, 0.25]], "relaxed_in": "r²SCAN", "starting_structure": "a guess, made by putting other elements into another crystal's structure, and relaxing or resizing it with learned potentials"}, "values": {"plasma_frequency_eV": 1.02, "rms_fermi_velocity_1e5_m_per_s": 1.6, "resistivity_times_mean_free_path_1e-16_ohm_m2": 81.7, "lowest_plasma_frequency_eV": 0.92, "highest_plasma_frequency_eV": 1.2, "resistivity_times_mean_free_path_along_best_axis_1e-16_ohm_m2": 56.1, "resistivity_times_mean_free_path_along_worst_axis_1e-16_ohm_m2": 106, "spin_polarisation_of_current_percent": -83}, "ground_state": {"method": "r²SCAN", "program": "dft", "energy_above_hull_meV_per_atom": 2, "magnetic_order": "ferromagnetic", "kind_of_order_is_decided_in_this_method": false}, "notes_on_the_results": {"notes": ["The plasma frequency is 0.92 eV in the ab plane and 1.20 along c, with a root mean square of 1.02.", "The resistivity times λ is 106 × 10⁻¹⁶ Ω m² in the ab plane and 56.1 along c, with a harmonic mean of 81.7.", "The mean plasma frequency is 0.29 eV for the majority spin and 0.98 eV for the minority spin, which add in squares. In these sums the two spins have 0.05 and 0.40 states per eV and atom, with root-mean-square velocities of 1.44 and 1.62 × 10⁵ m/s. With one relaxation time, the current's spin polarisation is 83%, in favour of the minority spin.", "The remaining notes are on the crystal's structure and ground state.", "The magnetic order is undecided, since a rougher run with opposed spins, which are slight within the atomic spheres, ended near or below parallel spins and wasn't followed up. DFT often gives a metal weak moments that the real one lacks, so this one's may not be real."]}, "run_times": {"this_property": ["r²SCAN single point with band energies, 5 runs (18 atoms, 200 k-points, spin-polarised): from 10 s (bands at 20 k-points) to 2.1 min (bands at 320 k-points) on 16 vCPUs, summing to 4.5 min.", "BoltzTraP2, band interpolation and Boltzmann transport, 3 runs (18 atoms): from 4 s (10 bands, 20 irreducible k-points) to 4 s (12 bands, 105 irreducible k-points) on 4 vCPUs (AMD EPYC), summing to 12 s.", "Together these used 74 vCPU-minutes."]}}